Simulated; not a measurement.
{"material": "F-43m HoNiSb(110) on I4₁/a NbO₂(100)", "family": "junctions of semiconductors and insulators", "design": {"substrate": "NbO2", "film": "HoNiSb", "fit": 1}, "method": "One abrupt interface between two stoichiometric slabs in vacuum, at 0 K, with the film strained to the substrate. Indices are on the axes of each space group's standard setting. Each crystal was relaxed beforehand in r²SCAN+rVV10 in VASP. The learned potential PET-MAD ranked its faces and endings, and with D3 chose the arrangement, and but for magnetic metals and some other magnets set the film's thinning and inner displacements and each slab's far face, which DFT holds as they are. r²SCAN+rVV10 in our DFT code (PAW, 480 eV, dipole correction) relaxed up to 6 Å on each side of the interface, and the same atoms of each slab alone, for up to three pairs of endings. The values are those of the pair with the highest work of separation less the cost of its two cuts, which is the potential's less what the bare slabs gain in DFT. Band edges are those of the unstrained bulk crystals in HSE06, plus any spin–orbit shift from r²SCAN in VASP, lined up by the atoms' potentials in each slab's middle, and followed to the interface along any field there.", "check_against_measurements": {"summary": "The valence offsets were compared with published measurements on 103 pairs, whatever face was measured, and the conduction offsets on 40, many of them derived from measured gaps. They were 0.91 and 0.93 eV off (root mean square). Half of the valence offsets were within 0.38 eV, but 19 missed by over 1 eV, and the worst by 3.9 eV. Sorted afterwards, those with a face that is said to be made neutral by a partly filled plane, or with a warning of a field, did no better than predicting no change, and those with a gap of over 6 eV were about 1.2 eV off. The work and the dipole are unchecked. About a fifth of the library was added after this comparison: most of its magnets, ordered alloys and semimetals, every crystal of over 24 atoms, and those with Pr, Nd or a noble gas.", "properties": {"valence offset": {"bar": "missed, with a mean error in a change of 0.92 eV, against a bar of 0.35 and 1.76 for predicting no change", "least_change_taken_as_resolved": "0.95 eV"}, "conduction offset": {"bar": "missed, with a mean error in a change of 0.70 eV, against a bar of 0.35 and 1.42 for predicting no change", "least_change_taken_as_resolved": "0.95 eV"}}}, "known_limit": "Where our DFT code holds a lanthanide's 4f shell in the core, it uses pslibrary's PAW files with an added f projector. That projector was set by agreement with VASP, so a repeat in VASP isn't wholly independent. Our DFT code often warns that a k-mesh, which is shifted off Γ, lacks the crystal's symmetry. For 107 bulk crystals with that warning, the HSE06 gaps were within 0.1 eV of VASP's. Its effect on the slabs is untested.", "warnings": ["The 4f electrons of Ho are held in the core, as for a trivalent atom, by pslibrary's PAW files with an added f projector that was set by agreement with VASP.", "Only those faces of NbO₂ that have small cells were tried, so it may have one of lower energy.", "Nothing tests how far the two crystals would react in time, or whether this interface could be grown. Other faces, endings or oxygen contents can give very different values."], "caution": "Some of these results are doubtful; see the notes after them.", "substrate": {"formula": "NbO2", "space_group": "I4_1/a", "lattice_lengths_A": [13.685, 13.685, 5.986], "face": "(100)", "cells_in_the_ending": 1, "outer_planes_before_relaxing": "O₄, Nb₈O₈ at 1.5 Å, O₄ at 3.0 Å", "on_the_relaxed_bare_face": "each element's outermost atom lies at a depth of 0.0 Å for O and 1.1 Å for Nb", "hse06_gap_eV": 1.52, "r2scan_rvv10_gap_without_spin_orbit_coupling_eV": 0.72, "spin_orbit_coupling_included": true, "bare_ionisation_energy_eV": 4.9, "bare_electron_affinity_eV": 3.38}, "film": {"formula": "HoNiSb", "space_group": "F-43m", "lattice_lengths_A": [6.273, 6.273, 6.273], "face": "(110)", "cells_in_the_ending": 1, "outer_planes_before_relaxing": "HoNiSb, HoNiSb at 2.2 Å", "on_the_relaxed_bare_face": "each element's outermost atom lies at a depth of 0.0 Å for Sb, 0.2 Å for Ho and 0.3 Å for Ni", "note": "The lattice lengths are the unstrained crystal's, and the bare levels the strained film's.", "hse06_gap_eV": 0.41, "r2scan_rvv10_gap_without_spin_orbit_coupling_eV": 0.39, "spin_orbit_coupling_included": true, "bare_ionisation_energy_eV": 3.95, "bare_electron_affinity_eV": 3.54}, "fit": "3 cells of HoNiSb(110) on 1 of NbO₂(100), with [001] along [001], in 81.9 Å² and 282 atoms; the film is strained by +2.8% and −4.6% in the plane and +0.4% along its normal", "values": {"valence_offset_eV": 0.91, "conduction_offset_eV": -0.19, "work_of_separation_J_per_m2": 1.54, "shortest_distance_across_A": 2.0, "interface_dipole_eV": -0.04, "alignment": "straddling (type I), with the lower conduction edge in HoNiSb and the higher valence edge in HoNiSb"}, "standard_errors": {"work_of_separation_J_per_m2": 0.01}, "definitions": {"valence_offset_eV": "The film's valence edge less the substrate's.", "conduction_offset_eV": "The film's conduction edge less the substrate's.", "work_of_separation_J_per_m2": "The energy to part the interface into two relaxed slabs, with the film still strained.", "shortest_distance_across_A": "The shortest distance between an atom of the substrate and one of the film.", "interface_dipole_eV": "How far joining raises the film's levels against the substrate's, from where a common vacuum level puts them.", "standard_errors": "Rough allowances for tied endings, a field in a slab, charge in r²SCAN's bands or a semimetal's gap on the k-mesh. They aren't statistical, and leave out the method's own error."}, "search": ["the learned potential PET-MAD, with D3's dispersion, relaxed 32 placings of 2 pairs of endings, and has a work of separation of 1.39 J/m² for this one", "NbO₂ ends, before relaxing and in one cell of its face, in O₄, Nb₈O₈ at 1.5 Å, O₄ at 3.0 Å", "HoNiSb ends, before relaxing and in one cell of its face, in HoNiSb, HoNiSb at 2.2 Å", "the potential has no spin, and was given Y in place of Ho"], "other_endings": ["in the same DFT with NbO₂ ending in another arrangement of the same planes, which ranks 0.03 J/m² behind: valence offset +0.92 eV, conduction offset −0.18 eV, dipole −0.03 eV and work of separation 1.56 J/m², with a bare ionisation energy of 4.90 eV for NbO₂ and Ni–O nearest across (its joined cell's furthest atom, of Nb, moved 0.53 Å; less sure, for a field in a slab and states deep in a bare slab's gap)", "another pair of endings ties with the first, in this ranking or in the potential's alone, so its values could have come first"], "bonding": "shortest distance across 2.00 Å (Ni–O, the film's atom first); contacts within 1.17 times their covalent radii and 0.7 Å of both atoms' shortest: Ni–O 2.4 per nm² at 2.00 Å, Ho–O 8.5 per nm² at 2.23–2.77 Å, Ni–Nb 1.2 per nm² at 2.42 Å, Sb–Nb 4.9 per nm² at 2.99–3.28 Å, Ho–Nb 2.4 per nm² at 3.16–3.46 Å", "structure": {"cell_A": [[5.986, 0.0, 0.0], [0.0, 13.685, 0.0], [0.0, 0.0, 61.44]], "symbols": "O O O O Nb Nb O O Nb Nb O O Nb Nb O O O O Nb Nb O O O O O O O O Nb Nb O O O O Nb Nb O O Nb Nb O O Nb Nb O O O O O O O O Nb Nb O O Nb Nb O O Nb Nb O O O O Nb Nb O O O O O O O O Nb Nb O O O O Nb Nb O O Nb Nb O O Nb Nb O O O O O O O O Nb Nb Nb Nb O O O O Nb Nb O O O O Nb Nb O O O O O O O O Nb Nb O O O O Nb Nb O O Nb Nb O O Nb Nb O O O O O O O O Nb Nb O O Nb Nb O O Nb Nb O O O O Nb Nb O O O O O O O O Nb Nb O O O O Nb Nb O O Nb Nb O O Nb Nb O O O O Ho Ni Sb Ho Ni Sb Ho Ni Sb Ho Ni Sb Ho Ni Sb Ho Ni Sb Ho Ni Sb Ho Ni Sb Ho Ni Sb Ho Ni Sb Ho Ni Sb Ho Ni Sb Ho Ni Sb Ho Ni Sb Ho Ni Sb Ho Ni Sb Ho Ni Sb Ho Ni Sb Ho Ni Sb Ho Ni Sb Ho Ni Sb Ho Ni Sb Ho Ni Sb Ho Ni Sb Ho Ni Sb Ho Ni Sb Ho Ni Sb Ho Ni Sb Ho Ni Sb Ho Ni Sb", "substrate_atoms": 192, "positions_from_the_learned_potential_A": [[5.25, 8.52, 6.57], [5.23, 1.68, 6.57], [2.24, 8.53, 6.6], [2.25, 1.69, 6.6], [5.43, 11.94, 8.09], [5.05, 5.1, 8.09], [3.69, 13.24, 7.74], [0.79, 6.4, 7.74], [0.74, 8.35, 7.78], [3.75, 1.51, 7.79], [0.77, 3.79, 7.78], [3.71, 10.64, 7.78], [3.75, 8.68, 7.73], [0.73, 1.84, 7.73], [3.69, 3.66, 7.69], [0.8, 10.5, 7.69], [0.8, 13.36, 7.64], [3.69, 6.52, 7.64], [2.39, 5.1, 8.26], [2.1, 11.94, 8.27], [2.24, 8.53, 9.2], [2.24, 1.68, 9.2], [5.23, 8.52, 9.19], [5.24, 1.67, 9.19], [4.97, 12.09, 9.87], [5.51, 5.25, 9.88], [2.31, 12.0, 10.08], [2.18, 5.16, 10.08], [2.05, 1.79, 11.24], [2.44, 8.63, 11.24], [3.7, 7.06, 11.27], [0.79, 0.22, 11.27], [0.73, 3.3, 11.29], [3.75, 10.14, 11.29], [0.54, 11.92, 11.29], [3.94, 5.08, 11.29], [3.75, 3.12, 11.23], [0.73, 9.96, 11.22], [3.86, 12.21, 11.49], [0.64, 5.37, 11.49], [0.78, 7.3, 11.3], [3.7, 0.45, 11.3], [5.1, 8.6, 11.46], [5.37, 1.76, 11.46], [2.25, 11.97, 12.72], [2.24, 5.13, 12.72], [5.19, 11.98, 12.88], [5.29, 5.13, 12.88], [2.3, 1.71, 13.23], [2.19, 8.55, 13.23], [5.23, 1.71, 13.39], [5.25, 8.56, 13.39], [2.42, 5.13, 14.64], [2.07, 11.97, 14.64], [0.73, 6.49, 14.76], [3.76, 13.33, 14.76], [3.59, 1.56, 14.76], [0.9, 8.4, 14.76], [3.75, 10.6, 14.76], [0.74, 3.75, 14.76], [0.93, 1.84, 14.77], [3.56, 8.68, 14.77], [0.7, 10.44, 14.77], [3.79, 3.6, 14.77], [3.81, 6.67, 14.77], [0.68, 13.52, 14.77], [5.39, 11.97, 14.92], [5.08, 5.13, 14.92], [5.22, 1.72, 16.12], [5.25, 8.56, 16.12], [2.31, 1.71, 16.31], [2.18, 8.55, 16.31], [2.18, 5.14, 16.65], [2.31, 11.98, 16.65], [5.25, 5.13, 16.83], [5.22, 11.97, 16.83], [5.08, 8.56, 18.04], [5.39, 1.72, 18.04], [0.68, 0.17, 18.18], [3.81, 7.01, 18.18], [3.79, 10.09, 18.19], [0.7, 3.25, 18.19], [3.56, 5.0, 18.19], [0.93, 11.84, 18.19], [0.74, 9.93, 18.19], [3.75, 3.09, 18.19], [0.9, 5.28, 18.19], [3.59, 12.12, 18.19], [3.76, 0.36, 18.19], [0.73, 7.2, 18.19], [2.07, 1.71, 18.32], [2.42, 8.55, 18.32], [5.25, 5.13, 19.57], [5.23, 11.97, 19.57], [2.19, 5.13, 19.72], [2.3, 11.98, 19.72], [5.29, 8.55, 20.07], [5.19, 1.71, 20.07], [2.24, 8.56, 20.23], [2.25, 1.71, 20.23], [5.42, 11.97, 21.48], [5.06, 5.13, 21.48], [0.59, 8.4, 21.6], [3.89, 1.56, 21.6], [3.73, 13.33, 21.6], [0.76, 6.49, 21.6], [0.76, 3.75, 21.61], [3.73, 10.6, 21.61], [3.92, 8.68, 21.61], [0.57, 1.84, 21.61], [3.69, 3.6, 21.61], [0.8, 10.44, 21.61], [0.81, 13.52, 21.62], [3.68, 6.67, 21.62], [2.4, 5.13, 21.76], [2.09, 11.97, 21.76], [2.23, 8.56, 22.96], [2.26, 1.72, 22.96], [5.3, 8.55, 23.15], [5.17, 1.71, 23.15], [5.17, 11.98, 23.49], [5.3, 5.14, 23.49], [2.26, 11.97, 23.68], [2.23, 5.13, 23.68], [2.09, 1.72, 24.88], [2.4, 8.56, 24.88], [3.68, 7.01, 25.03], [0.81, 0.17, 25.03], [0.8, 3.25, 25.03], [3.69, 10.09, 25.03], [0.57, 11.84, 25.03], [3.92, 5.0, 25.03], [3.73, 3.09, 25.03], [0.76, 9.93, 25.03], [3.89, 12.12, 25.04], [0.59, 5.28, 25.04], [0.76, 7.2, 25.04], [3.73, 0.36, 25.04], [5.06, 8.55, 25.16], [5.42, 1.71, 25.16], [2.25, 11.97, 26.41], [2.24, 5.13, 26.41], [5.19, 11.98, 26.57], [5.29, 5.13, 26.57], [2.3, 1.71, 26.92], [2.19, 8.55, 26.92], [5.23, 1.71, 27.07], [5.25, 8.56, 27.07], [2.39, 5.15, 28.4], [2.11, 11.95, 28.33], [0.73, 6.5, 28.38], [3.75, 13.28, 28.71], [3.59, 1.58, 28.41], [0.94, 8.4, 28.47], [3.77, 10.62, 28.54], [0.75, 3.78, 28.51], [0.94, 1.84, 28.42], [3.53, 8.68, 28.43], [0.72, 10.42, 28.5], [3.78, 3.56, 28.47], [3.8, 6.7, 28.39], [0.74, 13.5, 28.44], [5.45, 11.96, 28.52], [5.07, 5.14, 28.55], [5.26, 1.65, 29.73], [5.17, 8.56, 29.8], [2.3, 1.66, 29.95], [2.27, 8.52, 30.01], [2.06, 5.38, 30.44], [2.12, 11.98, 30.54], [5.44, 5.41, 30.48], [5.37, 11.98, 30.56], [5.13, 8.67, 31.62], [5.42, 1.84, 31.59], [0.73, 0.25, 31.81], [3.8, 7.1, 32.06], [3.79, 10.23, 32.03], [0.68, 3.42, 31.66], [3.74, 5.01, 31.34], [0.72, 11.95, 32.26], [0.71, 9.97, 31.85], [3.74, 3.12, 31.56], [0.73, 5.39, 32.19], [3.72, 12.47, 31.44], [3.74, 0.67, 32.09], [0.67, 7.38, 31.95], [1.97, 1.89, 31.87], [2.42, 8.67, 32.15], [5.01, 4.96, 32.95], [4.98, 12.31, 33.03], [2.48, 4.94, 32.99], [2.51, 12.28, 33.05], [0.66, 13.06, 54.8], [5.02, 10.78, 54.66], [3.66, 13.05, 54.87], [3.62, 10.78, 52.55], [2.11, 13.06, 52.55], [0.64, 10.78, 52.57], [0.63, 13.06, 50.31], [5.13, 10.78, 50.31], [3.63, 13.06, 50.31], [3.62, 10.78, 48.09], [2.14, 13.06, 48.09], [0.64, 10.78, 48.09], [0.63, 13.06, 45.86], [5.13, 10.78, 45.86], [3.63, 13.06, 45.86], [3.62, 10.78, 43.63], [2.14, 13.06, 43.63], [0.64, 10.78, 43.63], [0.63, 13.06, 41.41], [5.13, 10.78, 41.41], [3.63, 13.06, 41.41], [3.6, 10.77, 39.17], [2.14, 13.07, 39.18], [0.61, 10.8, 39.2], [0.59, 13.09, 36.98], [5.08, 10.78, 36.95], [3.6, 13.01, 36.88], [3.81, 10.85, 34.34], [1.98, 13.01, 34.77], [0.78, 10.62, 34.95], [0.66, 3.94, 54.8], [5.02, 1.65, 54.66], [3.66, 3.93, 54.87], [3.62, 1.65, 52.55], [2.11, 3.93, 52.55], [0.64, 1.65, 52.57], [0.63, 3.94, 50.31], [5.13, 1.66, 50.31], [3.63, 3.93, 50.31], [3.62, 1.65, 48.09], [2.14, 3.94, 48.09], [0.64, 1.65, 48.09], [0.63, 3.94, 45.86], [5.13, 1.66, 45.86], [3.63, 3.93, 45.86], [3.62, 1.65, 43.63], [2.14, 3.94, 43.63], [0.64, 1.65, 43.63], [0.63, 3.94, 41.41], [5.13, 1.66, 41.41], [3.63, 3.93, 41.41], [3.62, 1.66, 39.13], [2.14, 3.93, 39.16], [0.63, 1.66, 39.18], [0.65, 3.92, 36.92], [5.08, 1.66, 36.88], [3.64, 3.95, 36.79], [3.66, 1.5, 34.6], [2.11, 3.88, 34.59], [0.67, 1.66, 34.67], [0.66, 8.5, 54.8], [5.02, 6.21, 54.66], [3.66, 8.49, 54.87], [3.62, 6.21, 52.55], [2.11, 8.5, 52.55], [0.64, 6.22, 52.57], [0.63, 8.5, 50.31], [5.13, 6.22, 50.31], [3.63, 8.5, 50.31], [3.62, 6.22, 48.09], [2.14, 8.5, 48.09], [0.64, 6.22, 48.09], [0.63, 8.5, 45.86], [5.13, 6.22, 45.86], [3.63, 8.5, 45.86], [3.62, 6.22, 43.63], [2.14, 8.5, 43.63], [0.64, 6.22, 43.63], [0.63, 8.5, 41.41], [5.13, 6.22, 41.41], [3.63, 8.5, 41.41], [3.61, 6.21, 39.15], [2.16, 8.49, 39.22], [0.61, 6.18, 39.19], [0.64, 8.5, 37.07], [5.09, 6.2, 36.93], [3.66, 8.5, 36.91], [3.83, 6.29, 34.33], [2.25, 8.55, 34.58], [0.84, 6.37, 35.0]], "relaxed_positions_A": [[5.25, 8.52, 6.57], [5.23, 1.68, 6.57], [2.24, 8.53, 6.6], [2.25, 1.69, 6.6], [5.43, 11.94, 8.09], [5.05, 5.1, 8.09], [3.69, 13.24, 7.74], [0.79, 6.4, 7.74], [0.74, 8.35, 7.78], [3.75, 1.51, 7.79], [0.77, 3.79, 7.78], [3.71, 10.64, 7.78], [3.75, 8.68, 7.73], [0.73, 1.84, 7.73], [3.69, 3.66, 7.69], [0.8, 10.5, 7.69], [0.8, 13.36, 7.64], [3.69, 6.52, 7.64], [2.39, 5.1, 8.26], [2.1, 11.94, 8.27], [2.24, 8.53, 9.2], [2.24, 1.68, 9.2], [5.23, 8.52, 9.19], [5.24, 1.67, 9.19], [4.97, 12.09, 9.87], [5.51, 5.25, 9.88], [2.31, 12.0, 10.08], [2.18, 5.16, 10.08], [2.05, 1.79, 11.24], [2.44, 8.63, 11.24], [3.7, 7.06, 11.27], [0.79, 0.22, 11.27], [0.73, 3.3, 11.29], [3.75, 10.14, 11.29], [0.54, 11.92, 11.29], [3.94, 5.08, 11.29], [3.75, 3.12, 11.23], [0.73, 9.96, 11.22], [3.86, 12.21, 11.49], [0.64, 5.37, 11.49], [0.78, 7.3, 11.3], [3.7, 0.45, 11.3], [5.1, 8.6, 11.46], [5.37, 1.76, 11.46], [2.25, 11.97, 12.72], [2.24, 5.13, 12.72], [5.19, 11.98, 12.88], [5.29, 5.13, 12.88], [2.3, 1.71, 13.23], [2.19, 8.55, 13.23], [5.23, 1.71, 13.39], [5.25, 8.56, 13.39], [2.42, 5.13, 14.64], [2.07, 11.97, 14.64], [0.73, 6.49, 14.76], [3.76, 13.33, 14.76], [3.59, 1.56, 14.76], [0.9, 8.4, 14.76], [3.75, 10.6, 14.76], [0.74, 3.75, 14.76], [0.93, 1.84, 14.77], [3.56, 8.68, 14.77], [0.7, 10.44, 14.77], [3.79, 3.6, 14.77], [3.81, 6.67, 14.77], [0.68, 13.52, 14.77], [5.39, 11.97, 14.92], [5.08, 5.13, 14.92], [5.22, 1.72, 16.12], [5.25, 8.56, 16.12], [2.31, 1.71, 16.31], [2.18, 8.55, 16.31], [2.18, 5.14, 16.65], [2.31, 11.98, 16.65], [5.25, 5.13, 16.83], [5.22, 11.97, 16.83], [5.08, 8.56, 18.04], [5.39, 1.72, 18.04], [0.68, 0.17, 18.18], [3.81, 7.01, 18.18], [3.79, 10.09, 18.19], [0.7, 3.25, 18.19], [3.56, 5.0, 18.19], [0.93, 11.84, 18.19], [0.74, 9.93, 18.19], [3.75, 3.09, 18.19], [0.9, 5.28, 18.19], [3.59, 12.12, 18.19], [3.76, 0.36, 18.19], [0.73, 7.2, 18.19], [2.07, 1.71, 18.32], [2.42, 8.55, 18.32], [5.25, 5.13, 19.57], [5.23, 11.97, 19.57], [2.19, 5.13, 19.72], [2.3, 11.98, 19.72], [5.29, 8.55, 20.07], [5.19, 1.71, 20.07], [2.24, 8.56, 20.23], [2.25, 1.71, 20.23], [5.42, 11.97, 21.48], [5.06, 5.13, 21.48], [0.59, 8.4, 21.6], [3.89, 1.56, 21.6], [3.73, 13.33, 21.6], [0.76, 6.49, 21.6], [0.76, 3.75, 21.61], [3.73, 10.6, 21.61], [3.92, 8.68, 21.61], [0.57, 1.84, 21.61], [3.69, 3.6, 21.61], [0.8, 10.44, 21.61], [0.81, 13.52, 21.62], [3.68, 6.67, 21.62], [2.4, 5.13, 21.76], [2.09, 11.97, 21.76], [2.23, 8.56, 22.96], [2.26, 1.72, 22.96], [5.3, 8.55, 23.15], [5.17, 1.71, 23.15], [5.17, 11.98, 23.49], [5.3, 5.14, 23.49], [2.26, 11.97, 23.68], [2.23, 5.13, 23.68], [2.09, 1.72, 24.88], [2.4, 8.56, 24.88], [3.68, 7.01, 25.03], [0.81, 0.17, 25.03], [0.8, 3.25, 25.03], [3.69, 10.09, 25.03], [0.57, 11.84, 25.03], [3.92, 5.0, 25.03], [3.73, 3.09, 25.03], [0.76, 9.93, 25.03], [3.89, 12.12, 25.04], [0.59, 5.28, 25.04], [0.76, 7.2, 25.04], [3.73, 0.36, 25.04], [5.06, 8.55, 25.16], [5.42, 1.71, 25.16], [2.25, 11.97, 26.41], [2.24, 5.13, 26.41], [5.19, 11.98, 26.57], [5.29, 5.13, 26.57], [2.3, 1.71, 26.92], [2.19, 8.55, 26.92], [5.23, 1.71, 27.07], [5.25, 8.56, 27.07], [2.41, 5.17, 28.44], [2.15, 11.96, 28.32], [0.72, 6.53, 28.44], [3.77, 13.29, 28.7], [3.58, 1.63, 28.45], [0.94, 8.41, 28.47], [3.79, 10.65, 28.51], [0.73, 3.78, 28.49], [0.92, 1.89, 28.4], [3.54, 8.68, 28.43], [0.73, 10.45, 28.5], [3.8, 3.53, 28.47], [3.81, 6.73, 28.42], [0.76, 13.5, 28.45], [5.46, 11.97, 28.52], [5.05, 5.16, 28.57], [5.28, 1.67, 29.75], [5.16, 8.59, 29.82], [2.22, 1.68, 29.96], [2.29, 8.57, 30.0], [2.04, 5.3, 30.49], [2.12, 11.94, 30.52], [5.44, 5.34, 30.53], [5.37, 11.94, 30.54], [5.09, 8.62, 31.64], [5.4, 1.78, 31.63], [0.7, 0.19, 31.82], [3.76, 7.04, 32.0], [3.76, 10.18, 32.02], [0.68, 3.35, 31.76], [3.74, 4.97, 31.36], [0.72, 11.89, 32.28], [0.68, 9.92, 31.92], [3.73, 3.06, 31.81], [0.72, 5.35, 32.24], [3.72, 12.37, 31.45], [3.72, 0.56, 32.06], [0.67, 7.34, 31.95], [1.95, 1.8, 31.93], [2.37, 8.63, 32.22], [5.01, 4.98, 33.01], [4.98, 12.21, 33.04], [2.47, 4.98, 33.02], [2.5, 12.2, 33.05], [0.63, 13.11, 54.75], [4.99, 10.83, 54.6], [3.63, 13.11, 54.81], [3.58, 10.83, 52.5], [2.08, 13.11, 52.5], [0.6, 10.83, 52.52], [0.59, 13.11, 50.26], [5.1, 10.83, 50.26], [3.6, 13.11, 50.26], [3.59, 10.83, 48.04], [2.1, 13.11, 48.03], [0.6, 10.83, 48.03], [0.59, 13.11, 45.81], [5.1, 10.83, 45.81], [3.6, 13.11, 45.81], [3.59, 10.83, 43.58], [2.1, 13.11, 43.58], [0.6, 10.83, 43.58], [0.59, 13.11, 41.36], [5.1, 10.83, 41.36], [3.6, 13.11, 41.36], [3.58, 10.83, 39.13], [2.11, 13.12, 39.14], [0.6, 10.86, 39.18], [0.58, 13.15, 36.95], [5.08, 10.84, 36.96], [3.59, 13.08, 36.84], [3.8, 10.83, 34.36], [1.99, 13.11, 34.75], [0.8, 10.7, 35.02], [0.63, 3.99, 54.75], [4.99, 1.7, 54.6], [3.63, 3.98, 54.81], [3.58, 1.71, 52.5], [2.08, 3.99, 52.5], [0.6, 1.71, 52.52], [0.59, 3.99, 50.26], [5.1, 1.71, 50.26], [3.6, 3.99, 50.26], [3.59, 1.71, 48.04], [2.1, 3.99, 48.03], [0.6, 1.71, 48.03], [0.59, 3.99, 45.81], [5.1, 1.71, 45.81], [3.6, 3.99, 45.81], [3.59, 1.71, 43.58], [2.1, 3.99, 43.58], [0.6, 1.71, 43.58], [0.59, 3.99, 41.36], [5.1, 1.71, 41.36], [3.6, 3.99, 41.36], [3.59, 1.71, 39.09], [2.11, 3.98, 39.13], [0.6, 1.71, 39.15], [0.61, 3.96, 36.92], [5.05, 1.71, 36.87], [3.61, 4.02, 36.81], [3.63, 1.67, 34.6], [2.06, 3.95, 34.69], [0.63, 1.71, 34.67], [0.63, 8.55, 54.75], [4.99, 6.27, 54.6], [3.63, 8.55, 54.81], [3.58, 6.27, 52.5], [2.08, 8.55, 52.5], [0.6, 6.27, 52.52], [0.59, 8.55, 50.26], [5.1, 6.27, 50.26], [3.6, 8.55, 50.26], [3.59, 6.27, 48.04], [2.1, 8.55, 48.03], [0.6, 6.27, 48.03], [0.59, 8.55, 45.81], [5.1, 6.27, 45.81], [3.6, 8.55, 45.81], [3.59, 6.27, 43.58], [2.1, 8.55, 43.58], [0.6, 6.27, 43.58], [0.59, 8.55, 41.36], [5.1, 6.27, 41.36], [3.6, 8.55, 41.36], [3.58, 6.26, 39.12], [2.13, 8.55, 39.19], [0.6, 6.24, 39.17], [0.58, 8.56, 37.08], [5.09, 6.27, 36.96], [3.62, 8.55, 36.91], [3.8, 6.3, 34.33], [2.23, 8.58, 34.64], [0.81, 6.42, 35.04]], "largest_force_eV_per_A": 0.06}, "notes_on_the_results": {"warnings": ["The slab of NbO₂ carries a field, by which its levels are put 0.15 eV higher at the interface than in its middle. The values are less sure for that.", "Alone, the slab of NbO₂ has states deep in its gap, as a face that isn't fully reconstructed does. Its bare levels, the dipole and the work may therefore be far from a real surface's, and so may the line-up where the crystals hardly bond.", "The joined cell has next to no gap in r²SCAN, so the offsets depend on how the states there are filled."]}, "run_times": ["structure search with the learned potential PET-MAD and D3 (282 atoms): 1,094 s on 16 vCPUs (AMD EPYC).", "r²SCAN+rVV10 potentials and edges of a bulk crystal in our DFT code, 2 runs (3 to 48 atoms): 6 to 22 s each on 16 vCPUs (AMD EPYC).", "HSE06 band edges of a bulk crystal in our DFT code (48 atoms): 22 s on 60 vCPUs (AMD EPYC).", "HSE06 band edges of a bulk crystal in our DFT code (3 atoms): 23 s on 16 vCPUs (AMD EPYC).", "r²SCAN+rVV10 relaxation of a slab in our DFT code, 2 runs (282 atoms): 1,831 to 2,279 s each on 60 vCPUs (AMD EPYC, Intel Xeon).", "r²SCAN+rVV10 single point of a slab in our DFT code, 2 runs (282 atoms): 390 to 417 s each on 60 vCPUs (Intel Xeon).", "r²SCAN+rVV10 relaxation of a slab in our DFT code, 3 runs (90 to 192 atoms): 805 to 1,066 s each on 16 vCPUs (AMD EPYC, Intel Xeon).", "r²SCAN+rVV10 single point of a slab in our DFT code, 3 runs (90 to 192 atoms): 152 to 191 s each on 16 vCPUs (AMD EPYC)."]}